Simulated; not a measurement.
{"material": "Fd-3m SrPd₂(110) on F-43m ScPtSb(110)", "family": "metals on semiconductors and insulators", "design": {"substrate": "ScPtSb", "film": "SrPd2", "fit": 1}, "method": "One abrupt interface between two stoichiometric slabs in vacuum, at 0 K, with the film strained to the substrate. Indices are on the axes of each space group's standard setting. Each crystal was relaxed beforehand in r²SCAN+rVV10 in VASP. The learned potential PET-MAD ranked its faces and endings, and with D3 chose the arrangement, and but for magnetic metals and some other magnets set the film's thinning and inner displacements and each slab's far face, which DFT holds as they are. r²SCAN+rVV10 in our DFT code (PAW, 480 eV, dipole correction) relaxed up to 6 Å on each side of the interface, and the same atoms of each slab alone, for up to three pairs of endings. The values are those of the pair with the highest work of separation less the cost of its two cuts, which is the potential's less what the bare slabs gain in DFT. Band edges are those of the unstrained bulk crystals in HSE06, plus any spin–orbit shift from r²SCAN in VASP, lined up by the atoms' potentials in each slab's middle, and followed to the interface along any field there.", "check_against_measurements": {"summary": "The barriers were compared with published measurements on 249 pairs, whatever face was measured and with a pair's two barriers related by its measured gap, and were 0.45 eV off for electrons and 0.53 for holes (root mean square), with the largest misses on wide gaps. Their differences between two substrates under one metal beat predicting none, though for electrons only narrowly without the gaps of over 5 eV, but those between two metals on one substrate didn't: they were 0.44 eV off against 0.38, though 70% of those measured at 0.2 eV or more had the right sign. The works were compared with those of 62 pairs, mostly from liquid drops on ceramics or glass and then raised by 28% (the median by which the solid metals' calculated surface energies exceed their liquids' measured surface tensions), and were 0.76 J/m² too high on average, most of all on nitrides, SiC and diamond, and their differences were worse than predicting none (1.04 against 0.54 J/m²). The dipole is unchecked. Where two metals' barriers were calculated to differ by 0.65 eV or more, the measured difference was typically a third of that, so a ranking of metals is the calculation's, and may not hold in real contacts. The 25 electron barriers that were calculated at 0.6 eV or less, with 1.5 eV or more for holes, were 0.5 eV too low on average. About a fifth of the library was added after this comparison: most of its magnets, ordered alloys and semimetals, every crystal of over 24 atoms, and those with Pr, Nd or a noble gas. Eleven electron barriers with those metals, seven of them Cr's, were then 0.77 eV off, or 0.43 without Cr on BN, which was 2.2 eV too low. Three more were stopped unfinished.", "properties": {"electron barrier": {"bar": "missed, with an error in a change of substrate of 0.63 eV, against a bar of 0.40 and 1.31 for predicting no change", "least_change_taken_as_resolved": "0.65 eV"}, "hole barrier": {"bar": "missed, with an error in a change of substrate of 0.80 eV, against a bar of 0.40 and 1.71 for predicting no change", "least_change_taken_as_resolved": "0.8 eV"}}, "failed": {"a barrier's change between two metals on one substrate": "an error of 0.44 eV, against a bar of 0.40 and 0.38 for predicting no change", "work of separation": "an error in a change of 1.04 J/m², against a bar of 0.45 and 0.54 for predicting no change"}}, "known_limit": "Against measurements of liquid metals on crystals with a gap, this method's works of separation did worse than predicting no change. They are those of ideal, clean faces, and can be many times the measured ones, above all on diamond, SiC and nitrides. Our DFT code often warns that a k-mesh, which is shifted off Γ, lacks the crystal's symmetry. For 107 bulk crystals with that warning, the HSE06 gaps were within 0.1 eV of VASP's. Its effect on the slabs is untested.", "warnings": ["Nothing tests how far the two crystals would react in time, or whether this interface could be grown. Other faces, endings or oxygen contents can give very different values."], "caution": "Some of these results are doubtful; see the notes after them.", "substrate": {"formula": "ScPtSb", "space_group": "F-43m", "lattice_lengths_A": [6.338, 6.338, 6.338], "face": "(110)", "cells_in_the_ending": 1, "outer_planes_before_relaxing": "ScPtSb, ScPtSb at 2.2 Å", "on_the_relaxed_bare_face": "each element's outermost atom lies at a depth of 0.0 Å for Sb, 0.3 Å for Sc and 0.4 Å for Pt", "hse06_gap_eV": 0.78, "r2scan_rvv10_gap_without_spin_orbit_coupling_eV": 0.75, "spin_orbit_coupling_included": true, "bare_ionisation_energy_eV": 4.01, "bare_electron_affinity_eV": 3.23}, "film": {"formula": "SrPd2", "space_group": "Fd-3m", "lattice_lengths_A": [7.834, 7.834, 7.834], "face": "(110)", "cells_in_the_ending": 1, "outer_planes_before_relaxing": "Pd₂, Sr₂Pd₂ at 1.4 Å, Pd₂ at 2.8 Å", "on_the_relaxed_bare_face": "each element's outermost atom lies at a depth of 0.0 Å for Pd and 0.9 Å for Sr", "note": "The lattice lengths are the unstrained crystal's, and the bare levels the strained film's.", "bare_work_function_eV": 3.85}, "fit": "2 cells of SrPd₂(110) on 3 of ScPtSb(110), with [001] along [1-1-2], in 85.2 Å² and 150 atoms; the film is strained by −0.9% and −0.9% in the plane and +1.1% along its normal", "values": {"electron_barrier_eV": 0.93, "hole_barrier_eV": -0.15, "work_of_separation_J_per_m2": 2.13, "shortest_distance_across_A": 2.53, "interface_dipole_eV": -0.31}, "standard_errors": {"electron_barrier_eV": 0.2, "hole_barrier_eV": 0.2, "interface_dipole_eV": 0.2}, "definitions": {"electron_barrier_eV": "The substrate's conduction edge less the Fermi level.", "hole_barrier_eV": "The Fermi level less the substrate's valence edge.", "work_of_separation_J_per_m2": "The energy to part the interface into two relaxed slabs, with the film still strained.", "shortest_distance_across_A": "The shortest distance between an atom of the substrate and one of the film.", "interface_dipole_eV": "How far joining raises the film's levels against the substrate's, from where a common vacuum level puts them.", "standard_errors": "Rough allowances for tied endings, a field in a slab, charge in r²SCAN's bands or a semimetal's gap on the k-mesh. They aren't statistical, and leave out the method's own error."}, "search": ["the learned potential PET-MAD, with D3's dispersion, relaxed 32 placings of 3 pairs of endings, and has a work of separation of 2.23 J/m² for this one", "ScPtSb ends, before relaxing and in one cell of its face, in ScPtSb, ScPtSb at 2.2 Å", "SrPd₂ ends, before relaxing and in one cell of its face, in Pd₂, Sr₂Pd₂ at 1.4 Å, Pd₂ at 2.8 Å"], "other_endings": ["in the same DFT with SrPd₂ ending in Pd, Sr₂Pd₂ at 1.4 Å, Pd₂ at 2.8 Å (the cut goes through a plane of Pd₂, and leaves it partly filled, with Pd), which ranks 0.17 J/m² behind: electron barrier 0.92 eV, hole barrier −0.14 eV, dipole −0.65 eV and work of separation 1.92 J/m², with a bare work function of 3.51 eV for SrPd₂ and Pd–Sc nearest across (its joined cell's furthest atom, of Pd, moved 0.67 Å; less sure, for charge in r²SCAN's own bands, a negative barrier and states deep in a bare slab's gap)", "in the same DFT with SrPd₂ ending in Sr₂Pd₂, Pd₂ at 1.4 Å, Sr₂Pd₂ at 2.8 Å, which ranks 0.31 J/m² behind: electron barrier 0.83 eV, hole barrier −0.05 eV, dipole −1.22 eV and work of separation 1.81 J/m², with a bare work function of 2.85 eV for SrPd₂ and Pd–Sc nearest across (its joined cell's furthest atom, of Sc, moved 0.53 Å; less sure, for a negative barrier and states deep in a bare slab's gap)"], "bonding": "shortest distance across 2.53 Å (Pd–Pt, the film's atom first); contacts within 1.17 times their covalent radii and 0.7 Å of both atoms' shortest: Pd–Pt 7.0 per nm² at 2.53–3.11 Å, Pd–Sb 5.9 per nm² at 2.67–3.00 Å, Pd–Sc 9.4 per nm² at 2.78–3.39 Å, Sr–Sb 2.3 per nm² at 3.30–3.34 Å, Sr–Sc 3.5 per nm² at 3.32–3.50 Å, Sr–Pt 2.3 per nm² at 3.34–3.39 Å", "structure": {"cell_A": [[4.482, 6.338, 0.0], [-8.964, 6.338, 0.0], [0.0, 0.0, 48.0]], "symbols": "Sc Pt Sb Sc Pt Sb Sc Pt Sb Sc Pt Sb Sc Pt Sb Sc Pt Sb Sc Pt Sb Sc Pt Sb Sc Pt Sb Sc Pt Sb Sc Pt Sb Sc Pt Sb Sc Pt Sb Sc Pt Sb Sc Pt Sb Sc Pt Sb Sc Pt Sb Sc Pt Sb Sc Pt Sb Sc Pt Sb Sc Pt Sb Sc Pt Sb Sc Pt Sb Sc Pt Sb Sc Pt Sb Sc Pt Sb Sc Pt Sb Sc Pt Sb Sc Pt Sb Sc Pt Sb Sr Sr Pd Pd Pd Pd Sr Sr Pd Pd Pd Pd Sr Sr Pd Pd Pd Pd Sr Sr Pd Pd Pd Pd Sr Sr Pd Pd Pd Pd Sr Sr Pd Pd Pd Pd Sr Sr Pd Pd Pd Pd Sr Sr Pd Pd Pd Pd Sr Sr Pd Pd Pd Pd Sr Sr Pd Pd Pd Pd", "substrate_atoms": 90, "positions_from_the_learned_potential_A": [[-2.24, 9.42, 6.99], [-4.48, 7.84, 7.07], [-2.24, 6.24, 6.71], [-4.48, 6.32, 9.12], [-2.24, 11.08, 9.14], [-4.48, 9.52, 9.14], [-2.24, 9.51, 11.37], [-4.48, 7.92, 11.37], [-2.24, 6.34, 11.37], [-4.48, 6.34, 13.62], [-2.24, 11.09, 13.62], [-4.48, 9.51, 13.62], [-2.24, 9.51, 15.86], [-4.48, 7.92, 15.86], [-2.24, 6.34, 15.86], [-4.48, 6.34, 18.1], [-2.24, 11.09, 18.1], [-4.48, 9.51, 18.1], [-2.24, 9.51, 20.34], [-4.48, 7.92, 20.34], [-2.24, 6.34, 20.34], [-4.47, 6.35, 22.58], [-6.73, 4.76, 22.56], [-4.47, 9.51, 22.58], [-2.22, 9.52, 24.8], [-4.44, 7.92, 24.85], [-2.27, 6.29, 24.82], [-4.51, 6.26, 27.15], [-6.72, 4.9, 26.82], [-4.45, 9.46, 27.12], [-6.72, 9.42, 6.99], [0.0, 1.5, 7.07], [-6.72, 6.24, 6.71], [-4.48, 12.66, 9.12], [2.24, 4.74, 9.14], [0.0, 3.18, 9.14], [2.24, 3.17, 11.37], [0.0, 1.58, 11.37], [-6.72, 6.34, 11.37], [0.0, 0.0, 13.62], [2.24, 4.75, 13.62], [-0.0, 3.17, 13.62], [2.24, 3.17, 15.86], [-0.0, 1.58, 15.86], [-6.72, 6.34, 15.86], [0.0, 0.0, 18.1], [2.24, 4.75, 18.1], [-0.0, 3.17, 18.1], [2.24, 3.17, 20.34], [-0.0, 1.58, 20.34], [-6.72, 6.34, 20.34], [-0.01, 0.01, 22.58], [2.25, 4.75, 22.59], [0.01, 3.18, 22.57], [-6.69, 9.51, 24.85], [-0.0, 1.61, 24.81], [-6.71, 6.42, 24.74], [0.07, 0.17, 27.13], [2.27, 4.78, 27.06], [-0.02, 3.15, 27.09], [-2.24, 3.08, 6.99], [0.0, 7.84, 7.07], [2.24, 6.24, 6.71], [0.0, 6.32, 9.12], [-2.24, 4.74, 9.14], [-4.48, 3.18, 9.14], [-2.24, 3.17, 11.37], [-0.0, 7.92, 11.37], [2.24, 6.34, 11.37], [-0.0, 6.34, 13.62], [-2.24, 4.75, 13.62], [0.0, 9.51, 13.62], [-2.24, 3.17, 15.86], [-0.0, 7.92, 15.86], [2.24, 6.34, 15.86], [-0.0, 6.34, 18.1], [-2.24, 4.75, 18.1], [0.0, 9.51, 18.1], [-2.24, 3.17, 20.34], [-0.0, 7.92, 20.34], [2.24, 6.34, 20.34], [0.0, 6.32, 22.56], [-2.25, 4.75, 22.56], [-0.01, 9.51, 22.56], [-2.27, 3.1, 24.75], [-0.04, 7.88, 24.76], [2.26, 6.33, 24.85], [-0.05, 6.33, 26.96], [-2.3, 4.57, 26.88], [0.01, 9.37, 27.13], [-0.39, 8.18, 41.29], [-4.09, 7.7, 41.28], [-6.72, 6.35, 40.89], [-4.48, 4.76, 40.89], [-2.3, 10.21, 39.83], [-6.65, 8.82, 39.83], [-5.03, 6.36, 38.28], [-8.41, 6.33, 38.28], [-2.24, 7.94, 38.39], [-4.48, 9.52, 38.4], [-2.22, 5.59, 36.95], [-2.26, 10.28, 36.95], [-5.04, 11.11, 35.57], [-3.93, 7.93, 35.57], [-6.72, 6.35, 35.57], [-4.48, 4.76, 35.57], [-2.24, 10.31, 34.17], [-2.24, 5.56, 34.17], [-5.08, 6.32, 32.82], [-3.88, 3.21, 32.84], [-2.24, 7.94, 32.81], [-4.51, 9.53, 32.78], [-2.26, 5.5, 31.49], [-2.23, 10.38, 31.48], [-0.37, 8.06, 30.16], [-4.09, 7.9, 30.19], [-6.79, 6.24, 29.63], [-4.49, 4.83, 29.92], [-2.3, 9.83, 28.91], [-2.16, 6.13, 28.95], [-4.87, 11.35, 41.29], [0.39, 4.53, 41.28], [-2.24, 3.18, 40.89], [0.01, 1.6, 40.89], [2.18, 7.05, 39.83], [-2.17, 5.66, 39.83], [-0.55, 3.19, 38.28], [-3.93, 3.16, 38.28], [2.25, 4.77, 38.39], [0.0, 6.35, 38.4], [-6.7, 8.76, 36.95], [2.22, 7.11, 36.95], [-0.56, 7.94, 35.57], [0.56, 4.76, 35.57], [-2.24, 3.18, 35.57], [0.0, 1.59, 35.57], [2.24, 7.14, 34.17], [-6.72, 8.73, 34.17], [-0.54, 3.18, 32.75], [-8.43, 6.36, 32.72], [2.23, 4.76, 32.72], [0.02, 6.35, 32.78], [-6.8, 8.62, 31.34], [2.32, 7.24, 31.35], [-5.07, 11.17, 29.96], [0.53, 4.67, 29.95], [-2.22, 3.34, 29.63], [-0.02, 1.6, 29.64], [2.07, 7.15, 28.55], [-6.64, 8.67, 28.46]], "relaxed_positions_A": [[-2.24, 9.42, 6.99], [-4.48, 7.84, 7.07], [-2.24, 6.24, 6.71], [-4.48, 6.32, 9.12], [-2.24, 11.08, 9.14], [-4.48, 9.52, 9.14], [-2.24, 9.51, 11.37], [-4.48, 7.92, 11.37], [-2.24, 6.34, 11.37], [-4.48, 6.34, 13.62], [-2.24, 11.09, 13.62], [-4.48, 9.51, 13.62], [-2.24, 9.51, 15.86], [-4.48, 7.92, 15.86], [-2.24, 6.34, 15.86], [-4.48, 6.34, 18.1], [-2.24, 11.09, 18.1], [-4.48, 9.51, 18.1], [-2.24, 9.51, 20.34], [-4.48, 7.92, 20.34], [-2.24, 6.34, 20.34], [-4.48, 6.34, 22.58], [-6.72, 4.76, 22.57], [-4.47, 9.5, 22.59], [-2.23, 9.53, 24.83], [-4.45, 7.9, 24.82], [-2.27, 6.31, 24.81], [-4.51, 6.27, 27.14], [-6.72, 4.92, 26.86], [-4.46, 9.46, 27.1], [-6.72, 9.42, 6.99], [0.0, 1.5, 7.07], [-6.72, 6.24, 6.71], [-4.48, 12.66, 9.12], [2.24, 4.74, 9.14], [0.0, 3.18, 9.14], [2.24, 3.17, 11.37], [0.0, 1.58, 11.37], [-6.72, 6.34, 11.37], [0.0, 0.0, 13.62], [2.24, 4.75, 13.62], [0.0, 3.17, 13.62], [2.24, 3.17, 15.86], [0.0, 1.58, 15.86], [-6.72, 6.34, 15.86], [0.0, 0.0, 18.1], [2.24, 4.75, 18.1], [0.0, 3.17, 18.1], [2.24, 3.17, 20.34], [0.0, 1.58, 20.34], [-6.72, 6.34, 20.34], [-0.01, -0.0, 22.58], [2.25, 4.75, 22.59], [0.01, 3.17, 22.58], [-6.7, 9.51, 24.87], [0.0, 1.58, 24.8], [-6.72, 6.41, 24.75], [0.05, 0.15, 27.15], [2.28, 4.82, 27.05], [0.01, 3.16, 27.07], [-2.24, 3.08, 6.99], [0.0, 7.84, 7.07], [2.24, 6.24, 6.71], [0.0, 6.32, 9.12], [-2.24, 4.74, 9.14], [-4.48, 3.18, 9.14], [-2.24, 3.17, 11.37], [0.0, 7.92, 11.37], [2.24, 6.34, 11.37], [0.0, 6.34, 13.62], [-2.24, 4.75, 13.62], [0.0, 9.51, 13.62], [-2.24, 3.17, 15.86], [0.0, 7.92, 15.86], [2.24, 6.34, 15.86], [0.0, 6.34, 18.1], [-2.24, 4.75, 18.1], [0.0, 9.51, 18.1], [-2.24, 3.17, 20.34], [0.0, 7.92, 20.34], [2.24, 6.34, 20.34], [0.0, 6.32, 22.56], [-2.25, 4.75, 22.56], [-0.01, 9.51, 22.56], [-2.27, 3.11, 24.77], [-0.03, 7.88, 24.75], [2.26, 6.33, 24.83], [-0.03, 6.32, 26.96], [-2.28, 4.6, 26.89], [0.02, 9.38, 27.13], [-0.39, 8.19, 41.3], [-4.09, 7.71, 41.29], [-6.73, 6.36, 40.9], [-4.48, 4.78, 40.9], [-2.31, 10.23, 39.85], [-6.66, 8.84, 39.85], [-5.04, 6.38, 38.3], [-8.42, 6.35, 38.3], [-2.24, 7.95, 38.41], [-4.48, 9.53, 38.41], [-2.22, 5.6, 36.96], [-2.26, 10.3, 36.96], [-5.04, 11.13, 35.58], [-3.93, 7.94, 35.58], [-6.72, 6.37, 35.58], [-4.48, 4.78, 35.58], [-2.25, 10.33, 34.18], [-2.24, 5.57, 34.18], [-5.08, 6.33, 32.82], [-3.88, 3.22, 32.83], [-2.24, 7.96, 32.83], [-4.51, 9.54, 32.79], [-2.27, 5.54, 31.51], [-2.22, 10.4, 31.48], [-0.38, 8.05, 30.17], [-4.1, 7.92, 30.2], [-6.78, 6.24, 29.66], [-4.49, 4.82, 29.9], [-2.31, 9.79, 28.92], [-2.2, 6.15, 28.96], [-4.87, 11.36, 41.3], [0.39, 4.54, 41.29], [-2.24, 3.19, 40.9], [0.0, 1.61, 40.9], [2.17, 7.06, 39.85], [-2.17, 5.67, 39.85], [-0.56, 3.21, 38.3], [-3.94, 3.18, 38.3], [2.24, 4.78, 38.41], [-0.0, 6.37, 38.41], [-6.7, 8.77, 36.96], [2.22, 7.13, 36.96], [-0.56, 7.96, 35.58], [0.55, 4.77, 35.58], [-2.24, 3.2, 35.58], [-0.0, 1.61, 35.58], [2.24, 7.16, 34.18], [-6.73, 8.74, 34.18], [-0.55, 3.2, 32.75], [-8.44, 6.37, 32.73], [2.22, 4.77, 32.74], [0.02, 6.36, 32.8], [-6.81, 8.65, 31.34], [2.32, 7.23, 31.38], [-5.06, 11.18, 29.96], [0.54, 4.68, 29.95], [-2.19, 3.35, 29.73], [-0.02, 1.6, 29.64], [2.05, 7.2, 28.57], [-6.62, 8.67, 28.46]], "largest_force_eV_per_A": 0.018}, "notes_on_the_results": {"warnings": ["Alone, the slab of ScPtSb has states deep in its gap, as a face that isn't fully reconstructed does. Its bare levels, the dipole and the work may therefore be far from a real surface's, and so may the line-up where the crystals hardly bond.", "The Fermi level has reached r²SCAN's own valence band, whose carriers hold it back, so the barriers are less sure. The edges are read just behind the relaxed atoms.", "A negative barrier's size isn't reliable, since the edges were corrected after the charge had settled, and the k-mesh misses the band's extremum. It means that there is little or no barrier, and that the other is about the gap."]}, "run_times": ["structure search with the learned potential PET-MAD and D3 (150 atoms): 217 s on 16 vCPUs (AMD EPYC).", "r²SCAN+rVV10 potentials and edges of a bulk crystal in our DFT code (3 atoms): 5 s on 16 vCPUs (AMD EPYC).", "HSE06 band edges of a bulk crystal in our DFT code (3 atoms): 10 s on 16 vCPUs (AMD EPYC).", "r²SCAN+rVV10 relaxation of a slab in our DFT code, 7 runs (60 to 150 atoms): 60 to 691 s each on 16 vCPUs (AMD EPYC, Intel Xeon).", "r²SCAN+rVV10 single point of a slab in our DFT code, 3 runs (150 atoms): 320 to 384 s each on 60 vCPUs (Intel Xeon).", "r²SCAN+rVV10 single point of a slab in our DFT code, 3 runs (60 to 90 atoms): 66 to 103 s each on 16 vCPUs (Intel Xeon).", "r²SCAN+rVV10 single point of a slab in our DFT code (60 atoms): 350 s on 16 vCPUs (Intel Xeon)."]}